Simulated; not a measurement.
{"property": "nucleation of a metal on a surface: a small cluster, flat against heaped", "metal": "Bi", "atoms": 3, "substrate": "Al(111)", "series": ["Bi clusters on Al(111), by the number of atoms", "Clusters of 3 atoms on Al(111), by the metal", "Clusters of 3 Bi atoms, by the substrate"], "slab": "The slab was cut from the bulk crystal, and its lowest 32 atoms are held. Its cell has 64 atoms.", "method": "Plane-wave PAW DFT in our DFT code, with a dipole correction, a 3×3 k-mesh and 0.15 eV of Gaussian smearing, from which the energies are extrapolated to none. r²SCAN+rVV10 (cutoff 450 eV) chose the structures. RPBE (420 eV) and PBEsol (420 eV) relaxed those again wherever they give a value, with no wider search. Each of these has its own lattice constant. In our DFT code each final energy had a search for lower electronic states with collinear spins, which doesn't try every magnetic order. There is no spin–orbit, zero-point or thermal term, and no vibrations were calculated. The free atom is in each method's lowest state, which needn't be the real atom's.", "search": "The learned potentials PET-MAD-S v1.6.0 and PET-OMat-S v1.0.0 (with D3) relaxed 200 random, grown and altered starts, and any that split or came within 4.3 Å of its periodic image was dropped. r²SCAN+rVV10 at 450 eV on a 2×2 k-mesh shifted off Γ began to relax 6 of their low structures, and went on with 3, of which 2 had the full settings. A potential also chose some of the relaxations' steps, but every structure here ends on DFT's own forces (at most 0.06 eV/Å, or 0.08 in the other relaxed methods).", "definitions": "A cluster is heaped if an atom sits on top of others, or stands over 1.2 Å above one and clearly further from the slab, so an upright one counts. Any other is called flat, and can be tilted, puckered or even three-dimensional. Either may be a saddle. One under which a bond of the slab has parted counts apart, as reacted. Reactions, alloying and defects weren't searched for. But for their difference, the energies are of the lower of flat and heaped, and a positive binding is a gain.", "known_errors": "This method missed our own marks against measurements. In r²SCAN+rVV10, dimers' binding on metals had a median error of 47% (0.09 eV; always guessing the measured median gives 34%), too strong in 6 of 14, with the right sign in 10 of 11 changes over 0.1 eV. Lone atoms' binding, nearly all on metals, had a median error of 26% (0.53 eV; always guessing the measured median gives 15%), too strong in 21 of 26, with the right sign in 48 of 62 changes over 0.1 eV. Whether the flat cluster of six is the lower gave the observed wetting in 50 of 59 pairs, and wrongly said 'wets' in 9 and 'does not wet' in 0, while guessing that metals alone are wetted gets 50. No nitride, silica or passivated face was among these. A search of twice the effort from another seed, on 25 random pairs of this sort, ended over 0.1 eV lower for 8 of 129 structures and as much higher for 1 (by at most 1.2 eV, or 11% of that one's binding against free atoms). It found 6 forms that the first hadn't, and missed 3. With a denser mesh (and a metal one layer thicker) or a wider sheet, the binding per atom of 12 clusters of four against free atoms moved by at most 0.09 eV (2%). Heaped less flat moved by at most 0.11 eV (10% of its mean size), but for one case whose new search missed the lowest heap, by 2.0 eV.", "energies_eV": {"binding per atom, against lone adatoms": {"r²SCAN+rVV10": -0.12, "RPBE": -0.14, "PBEsol": -0.09}, "binding of the last atom, against a lone adatom": {"r²SCAN+rVV10": -0.16, "RPBE": -0.19, "PBEsol": -0.13}, "binding per atom, against free atoms": {"r²SCAN+rVV10": 2.73, "RPBE": 2.38, "PBEsol": 3.15}}, "agreement_on_the_sign": {"binding per atom, against lone adatoms": "all 3 methods agree"}, "forms_not_found": {"heaped": "The potentials' search gave no heaped structure, so DFT tried none."}, "structures_in_r²SCAN+rVV10": {"surface_cell_ang": [[11.28, 0.0], [5.64, 9.77]], "flat": {"shape": "planar", "raised_atoms": 0, "distances_between_neighbours_ang": [3.15, 3.9], "each_atom's_nearest_in_the_slab_ang": ["Al 2.79, Al 2.86, Al 2.95", "Al 2.78, Al 2.79, Al 2.81", "Al 2.79, Al 2.87, Al 3.02"], "heights_over_the_clean_slab's_highest_atom_but_H_ang": [2.36, 2.24, 2.37], "largest_move_of_a_slab_atom_but_H_ang": 0.12, "atoms'_Hirshfeld_moments_muB": [0.0, 0.0, 0.0], "moment_of_the_cell_muB": 0.0, "work_function_eV": 4.12, "binding_within_the_cluster_lifted_off_and_frozen_eV": 2.04, "binding_of_that_frozen_cluster_to_the_slab_eV": 6.16, "distance_to_its_periodic_image_ang": 6.3, "atoms_from_its_middle_ang": ["Bi 0.58 3.08 0.04", "Bi 0.33 -3.39 -0.09", "Bi -0.92 0.31 0.05"], "nearest_slab_atoms_ang": ["Al -1.15 -2.61 -2.31", "Al 0.46 -0.21 -2.33", "Al 1.86 -2.63 -2.30", "Al 1.87 2.20 -2.28", "Al 0.35 -5.16 -2.27", "Al 0.32 4.75 -2.28", "Al -2.54 -0.19 -2.26", "Al -1.09 2.26 -2.25"]}}, "lone_adatom": {"binding_against_the_free_atom_eV": {"r²SCAN+rVV10": 2.85, "RPBE": 2.52, "PBEsol": 3.24}, "in_r²SCAN+rVV10": {"each_atom's_nearest_in_the_slab_ang": ["Al 2.78, Al 2.78, Al 2.78"], "heights_over_the_clean_slab's_highest_atom_but_H_ang": [2.23], "largest_move_of_a_slab_atom_but_H_ang": 0.12, "atoms'_Hirshfeld_moments_muB": [0.0], "moment_of_the_cell_muB": 0.0, "work_function_eV": 4.19}}, "free_atom's_unpaired_electrons": {"r²SCAN+rVV10": 3.0, "RPBE": 3.0, "PBEsol": 3.0, "r²SCAN+rVV10 in VASP": 3.0}, "clean_slab_in_r²SCAN+rVV10": {"work_function_eV": 4.14}, "other_runs": "Those of the lone adatom, the clean slab and the other references are in this pair's record of two atoms, and each smaller cluster's in its own.", "run_times": ["search for a cluster's structures on the learned potential PET-MAD-S v1.6.0 (67 atoms): 302 s on 8 vCPUs (Intel Xeon).", "search for a cluster's structures on the learned potential PET-OMat-S v1.0.0 (67 atoms): 132 s on 8 vCPUs (Intel Xeon).", "r²SCAN+rVV10 points of a first look at a cluster (first steps chosen on PET-MAD-S v1.6.0, corrected to them), in our DFT code, 3 runs (67 atoms): 40 to 84 s each on 8 vCPUs (AMD EPYC, AMD EPYC 9755).", "r²SCAN+rVV10 points of a first look at a cluster (first steps chosen on PET-OMat-S v1.0.0, corrected to them), in our DFT code, 3 runs (67 atoms): 45 to 70 s each on 8 vCPUs (AMD EPYC 9755, Intel Xeon).", "r²SCAN+rVV10 points that relax a cluster (first steps chosen on PET-OMat-S v1.0.0, corrected to them), in our DFT code (67 atoms): 68 s on 8 vCPUs (AMD EPYC).", "r²SCAN+rVV10 points that relax a cluster, with the search for lower states (first steps chosen on PET-OMat-S v1.0.0, corrected to them), in our DFT code (67 atoms): 568 s on 16 vCPUs (Intel Xeon).", "r²SCAN+rVV10 points that relax a cluster, with the search for lower states (first steps chosen on PET-MAD-S v1.6.0, corrected to them), in our DFT code (67 atoms): 140 s on 16 vCPUs (AMD EPYC).", "RPBE points that relax a cluster, with the search for lower states (first steps chosen on PET-MAD-S v1.6.0, corrected to them), in our DFT code (67 atoms): 86 s on 16 vCPUs (AMD EPYC).", "PBEsol points that relax a cluster, with the search for lower states (first steps chosen on PET-MAD-S v1.6.0, corrected to them), in our DFT code (67 atoms): 116 s on 16 vCPUs (Intel Xeon).", "r²SCAN+rVV10 single points of a cluster lifted off its slab, with the search for lower states, in our DFT code (3 atoms): 128 s on 8 vCPUs (Intel Xeon)."]}